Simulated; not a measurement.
{"what": "One Ar atom of 15 eV hits a rearranged form of amorphous SiO₂ with F, along the normal, as an ion from a plasma would", "aimed_at": "a point 0.1 Å from the middle of the widest gap between the top atoms", "series": "Other records change one of the energy, the projectile, the angle, the aim and the surface.", "method": "Born–Oppenheimer dynamics on r²SCAN forces from plane-wave PAW DFT in VASP, at a cutoff of 400 eV, with the PAW files O_GW_new, Si_GW, H_GW, F_GW_new and Ar_GW, the Γ point, Gaussian smearing of 0.08 eV and no dipole correction. Our script moved the atoms by velocity Verlet, with a varying time step. The slab was relaxed in r²SCAN, to forces of 0.12 eV/Å, and starts at rest, with no thermal or zero-point motion. The Ar arrives as a neutral atom with 15 eV far from the surface, and stands for an ion that has been neutralised on its way in. The atoms at the slab's back are on weak springs, with friction and a mass of at least 16 daltons, so that they take up the shock as a deep solid would. Atoms over 6.8 Å to the side of the first contact have a weaker friction, which takes up what would have spread sideways, unless the projectile has touched them or they're off their sites. Spin-polarised states are tried as atoms come loose. They're also tried every 70 steps while a bond is broken. If a trial's state is lower, and the atom or group that gains the moment is loose, that gets the difference back as motion, having been pulled back by too high a state. Otherwise the difference is lost. Whatever comes clear of the slab is taken out of the cell, and its energy is corrected for the rest of its way by calculating it and the slab apart. The run ends 60 fs after the last atom had 1 eV or was on its way out, or at a limit of time or steps. It goes on for up to 510 fs after the hardest collision while a halogen, or a projectile heavier than He, is driven in and most of the energy is potential, since it may then rebound. If a bond has changed, an atom other than H is over 2 Å from its place, or the slab has gained or lost an atom, it's then relaxed with its back held, which is a sudden quench.", "surface": "The slab was cut from a glass that the learned potential PET-MAD-S 1.6 quenched from the melt, and that r²SCAN+rVV10 relaxed to zero stress. Its lower part is held, and the cut bonds there are capped with H or OH. That potential chose which silanols to condense, and annealed the top, and r²SCAN+rVV10 then chose among several forms. F took the place of every silanol's OH, and one Si bears two. This is one patch of 1.5 nm² of one glass, whose sites differ from each other and from other patches'. It has strained small rings, and hollows about 5 Å deep. Its highest filled level lies at its back. All that, and any count in its name, describes the surface as it was first made. A further search with nothing added, on learned potentials and then in DFT, found a rearranged form, which is the start here. Its energy against the first, in eV a cell, is -1.61 in r²SCAN+rVV10, -1.81 in RPBE and -1.60 in rev-vdW-DF2. Back bonds broken: 3 Si–O. New ones: 3 Si–O. A real surface needn't have this form. For this impact it was repeated sideways, to 2 times the area. The cell is Si₅₈O₁₀₈F₁₂H₁₂, over 290 Å², and 10.7 Å thick. Here only 38 atoms count as its back, and the rest are free.", "known_errors": "This is one trajectory, and no yield or mean. The first collision changes smoothly with the aim and the energy, but what leaves and what damage stays can change wholly with a shift of a few tenths of an Å, as a real surface's vibrations would bring. The surface is undamaged, where one under a plasma is soon disordered. The electrons stay in their ground state, so an ion's neutralisation energy and any heating of the electrons are left out. Along the part of its path that lies no more than 1 Å outside the slab, Lindhard and Scharff's formula puts the projectile's loss to them at 1.4 eV (10% of its energy), which is only a rough guide for so slow an atom, and ignores the slab's gap, which should lessen it. The usual cells' sizes and frictions were tested with the learned potential NEP89 and a ZBL repulsion, on 780 impacts of Ar at 25 to 75 eV on 13 surfaces, against cells of about 800 to 1,500 atoms, which for the amorphous ones were wider but no deeper. The projectile's fate was the same in 97%, and the energy that it kept differed by a mean 0.4% of the impact's. Where either cell lost an atom off its top, both lost as many in about 70%. The counts of broken bonds differed by 28% of their mean. This sort of impact hasn't been checked against measurements.", "doubts": ["Some of these results are doubtful; see the notes after them."], "depths": "Depths count down from the host's top, which is the highest atom of its own elements in the slab at rest, outside any loose molecule, and are negative above that. Bonds are judged by distance.", "first_atoms_near_the_line_of_flight_in_r²SCAN": [{"atom": "F", "depth_Å": 0.51, "off_the_line_by_Å": 1.84, "bonded_to": "1 Si", "its_shortest_bond_Å": 1.58, "Bader_charge_e": -0.83}, {"atom": "O", "depth_Å": 1.22, "off_the_line_by_Å": 1.56, "bonded_to": "2 Si", "its_shortest_bond_Å": 1.61, "Bader_charge_e": -1.6}, {"atom": "Si", "depth_Å": 1.35, "off_the_line_by_Å": 1.93, "bonded_to": "3 O and 1 F", "its_shortest_bond_Å": 1.58, "Bader_charge_e": 3.24}, {"atom": "O", "depth_Å": 3.6, "off_the_line_by_Å": 1.29, "bonded_to": "2 Si", "its_shortest_bond_Å": 1.62, "Bader_charge_e": -1.62}], "outcome_in_r²SCAN": "The Ar is reflected, and keeps 0.40 eV (2.6% of its energy). Nothing else leaves within 621 fs. No bond is left broken or new.", "the_trajectory_in_r²SCAN": {"fs": 621, "steps": 224, "the_projectile's_greatest_depth_Å": 2.46, "its_closest_approaches_Å": {"F": 2.12, "O": 1.92, "Si": 2.27}, "what_came_clear": [{"what": "Ar", "through": "the top", "clear_after_fs": 561, "kinetic_energy_far_away_eV": 0.4, "degrees_from_the_normal": 30, "turned_by_degrees": 150, "cost_of_the_rest_of_its_way_when_taken_out_eV": 0.02}], "greatest_kinetic_energy_of_one_of_the_slab's_atoms_eV": {"O": {"in_the_trajectory": 2.4, "from_a_head-on_collision_of_two_free_atoms": 12.25}, "Si": {"in_the_trajectory": 1.42, "from_a_head-on_collision_of_two_free_atoms": 14.54}, "F": {"in_the_trajectory": 1.06, "from_a_head-on_collision_of_two_free_atoms": 13.11}}, "where_the_energy_is_at_the_end_eV": {"the_motion_of_all_that_left": 0.4, "the_motion_of_all_that_stayed": 2.36, "potential_energy": 1.6, "taken_up_by_friction": 11.49, "lost_by_the_total's_error": -0.85}, "some_steps": {"columns": ["fs", "the projectile's depth, Å", "its kinetic energy, eV", "its nearest atom, Å", "the slab's kinetic energy, eV", "the potential energy, eV"], "rows": [[1.3, -2.18, 15.02, "F 3.26", 0.0, -0.02], [8.9, -1.53, 14.94, "F 2.75", 0.0, 0.07], [16.6, -0.89, 14.23, "F 2.33", 0.02, 0.75], [24.7, -0.24, 11.89, "F 2.12", 0.41, 2.72], [33.7, 0.38, 9.55, "O 2.11", 2.15, 3.3], [43.4, 0.96, 9.52, "O 2.52", 2.86, 2.61], [53.0, 1.5, 9.29, "O 2.56", 1.83, 3.89], [63.0, 2.01, 7.43, "O 2.14", 2.05, 5.52], [72.7, 2.36, 3.26, "O 1.92", 4.01, 7.74], [133.5, 2.05, 0.82, "O 2.63", 4.64, 9.35], [234.5, 1.3, 0.82, "F 2.85", 5.58, 6.86], [354.5, 0.3, 0.27, "F 2.94", 5.48, 4.4], [522.5, -1.5, 0.42, "F 3.33", 3.25, 2.37], [564.5, null, null, null, 2.53, 2.36], [606.5, null, null, null, 2.36, 1.87]]}}, "the_hardest_collision": {"about": "The step with the greatest force on the projectile, before anything had left. Its potential energy counts from the slab at rest and the projectile far away, and is a single point in each method on r²SCAN's structures.", "fs": 72.7, "depth_Å": 2.36, "nearest_atom": "O", "distance_Å": 1.92, "r²SCAN_force_eV_per_Å": 12.0, "the_projectile's_kinetic_energy_eV": 3.26, "potential_energy_eV": {"r²SCAN": 7.77, "r²SCAN+rVV10": 7.52, "PBEsol": 7.24, "RPBE": 8.25, "HSE06": 7.87}, "the_methods'_spread": "1.01 eV, which is 7% of the impact's energy"}, "starting_structure": {"about": "36 atoms at and beneath the first contact, relaxed in r²SCAN. All places are in Cartesian Å, with x and y from the aim, and z from the host's top. The line of flight crosses x = y = 0 at z = -0.43.", "cell": [[11.864, 12.041, 0.0], [-12.232, 12.041, 0.0], [0.0, 0.0, 24.7]], "r²SCAN_gap_on_these_k-points_eV": 6.52, "atoms": ["F -3.47 -3.41 0.84", "F 4.38 -0.66 0.21", "F 0.69 4.68 0.00", "Si -4.07 -2.71 -0.43", "F -0.52 -1.76 -0.51", "O -3.09 -1.49 -0.82", "O 2.31 3.04 -1.17", "O -1.46 0.58 -1.22", "O 4.26 -2.74 -1.27", "Si 0.91 3.88 -1.33", "Si -1.64 -1.02 -1.35", "Si 3.90 2.93 -1.49", "O -0.38 2.92 -1.55", "O 4.41 1.49 -2.00", "Si -1.22 1.77 -2.29", "O 0.96 4.95 -2.56", "O -2.67 2.32 -2.78", "O -1.50 -1.39 -2.91", "O 2.97 -4.13 -3.13", "O 0.83 -2.51 -3.39", "O -0.38 1.24 -3.60", "Si -3.98 2.33 -3.73", "O 2.16 0.36 -3.85", "O 1.62 2.88 -3.90", "Si -0.59 -2.09 -4.04", "Si 1.39 4.47 -4.05", "Si 2.20 -3.07 -4.07", "O 4.83 0.20 -4.27", "O 3.32 -1.94 -4.32", "Si 1.05 1.44 -4.33", "O -1.47 -3.37 -4.56", "Si 3.37 -0.37 -4.67", "O -3.58 1.78 -5.20", "O -0.40 -1.09 -5.33", "O 0.97 1.39 -5.97", "Si -1.46 -0.90 -6.58"]}, "notes_on_the_results": {"doubts": ["The total energy rose by up to 0.85 eV (6% of the impact's energy)."]}, "run_times": ["r²SCAN relaxation in VASP, 2 runs (190 atoms): 3,731 to 4,796 s each on 32 vCPUs (AMD EPYC, Intel Xeon).", "single points of a free atom or molecule in VASP, in several spin states (r²SCAN) (1 atoms): 32 s on 16 vCPUs (AMD EPYC).", "a leg of a r²SCAN trajectory in VASP, 5 runs (191 atoms): 4,232 to 7,397 s each on 32 vCPUs (AMD EPYC).", "single points in VASP (r²SCAN, r²SCAN+rVV10, PBEsol, RPBE), 2 runs (190 to 191 atoms): 1,355 to 1,447 s each on 32 vCPUs (AMD EPYC).", "single points of a free atom or molecule in VASP, in several spin states (r²SCAN, r²SCAN+rVV10, PBEsol, RPBE) (1 atoms): 54 s on 16 vCPUs (AMD EPYC).", "r²SCAN single point in VASP, with Bader's charges by critic2 (190 atoms): 680 s on 32 vCPUs (AMD EPYC).", "single points in VASP (r²SCAN, HSE06), 2 runs (190 to 191 atoms): 2,189 to 2,776 s each on 32 vCPUs (AMD EPYC, Intel Xeon).", "single points of a free atom or molecule in VASP, in several spin states (r²SCAN, HSE06) (1 atoms): 52 s on 16 vCPUs (AMD EPYC)."]}